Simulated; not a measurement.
{"material": "Fm-3m ErAs(100) on P4₂/nmc HfO₂(001)", "family": "metals on semiconductors and insulators", "design": {"substrate": "HfO2 P4_2/nmc", "film": "ErAs", "fit": 1}, "method": "One abrupt interface between two stoichiometric slabs in vacuum, at 0 K, with the film strained to the substrate. Indices are on the axes of each space group's standard setting. Each crystal was relaxed beforehand in r²SCAN+rVV10 in VASP. The learned potential PET-MAD ranked its faces and endings, and with D3 chose the arrangement, and but for magnetic metals and some other magnets set the film's thinning and inner displacements and each slab's far face, which DFT holds as they are. r²SCAN+rVV10 in our DFT code (PAW, 480 eV, dipole correction) relaxed up to 6 Å on each side of the interface, and the same atoms of each slab alone, for up to three pairs of endings. The values are those of the pair with the highest work of separation less the cost of its two cuts, which is the potential's less what the bare slabs gain in DFT. Band edges are those of the unstrained bulk crystals in HSE06, plus any spin–orbit shift from r²SCAN in VASP, lined up by the atoms' potentials in each slab's middle, and followed to the interface along any field there.", "check_against_measurements": {"summary": "The barriers were compared with published measurements on 249 pairs, whatever face was measured and with a pair's two barriers related by its measured gap, and were 0.45 eV off for electrons and 0.53 for holes (root mean square), with the largest misses on wide gaps. Their differences between two substrates under one metal beat predicting none, though for electrons only narrowly without the gaps of over 5 eV, but those between two metals on one substrate didn't: they were 0.44 eV off against 0.38, though 70% of those measured at 0.2 eV or more had the right sign. The works were compared with those of 62 pairs, mostly from liquid drops on ceramics or glass and then raised by 28% (the median by which the solid metals' calculated surface energies exceed their liquids' measured surface tensions), and were 0.76 J/m² too high on average, most of all on nitrides, SiC and diamond, and their differences were worse than predicting none (1.04 against 0.54 J/m²). The dipole is unchecked. Where two metals' barriers were calculated to differ by 0.65 eV or more, the measured difference was typically a third of that, so a ranking of metals is the calculation's, and may not hold in real contacts. The 25 electron barriers that were calculated at 0.6 eV or less, with 1.5 eV or more for holes, were 0.5 eV too low on average. About a fifth of the library was added after this comparison: most of its magnets, ordered alloys and semimetals, every crystal of over 24 atoms, and those with Pr, Nd or a noble gas. Eleven electron barriers with those metals, seven of them Cr's, were then 0.77 eV off, or 0.43 without Cr on BN, which was 2.2 eV too low. Three more were stopped unfinished.", "properties": {"electron barrier": {"bar": "missed, with an error in a change of substrate of 0.63 eV, against a bar of 0.40 and 1.31 for predicting no change", "least_change_taken_as_resolved": "0.65 eV"}, "hole barrier": {"bar": "missed, with an error in a change of substrate of 0.80 eV, against a bar of 0.40 and 1.71 for predicting no change", "least_change_taken_as_resolved": "0.8 eV"}}, "failed": {"a barrier's change between two metals on one substrate": "an error of 0.44 eV, against a bar of 0.40 and 0.38 for predicting no change", "work of separation": "an error in a change of 1.04 J/m², against a bar of 0.45 and 0.54 for predicting no change"}}, "known_limit": "Against measurements of liquid metals on crystals with a gap, this method's works of separation did worse than predicting no change. They are those of ideal, clean faces, and can be many times the measured ones, above all on diamond, SiC and nitrides. Where our DFT code holds a lanthanide's 4f shell in the core, it uses pslibrary's PAW files with an added f projector. That projector was set by agreement with VASP, so a repeat in VASP isn't wholly independent.", "warnings": ["The 4f electrons of Er are held in the core, as for a trivalent atom, by pslibrary's PAW files with an added f projector that was set by agreement with VASP.", "Nothing tests how far the two crystals would react in time, or whether this interface could be grown. Other faces, endings or oxygen contents can give very different values."], "caution": "Some of these results are doubtful; see the notes after them.", "substrate": {"formula": "HfO2", "space_group": "P4_2/nmc", "lattice_lengths_A": [3.564, 3.564, 5.152], "face": "(001)", "cells_in_the_ending": 1, "outer_planes_before_relaxing": "O, Hf at 1.0 Å, O at 2.1 Å, O at 2.6 Å", "on_the_relaxed_bare_face": "each element's outermost atom lies at a depth of 0.0 Å for O and 0.9 Å for Hf", "hse06_gap_eV": 6.3, "r2scan_rvv10_gap_without_spin_orbit_coupling_eV": 5.16, "spin_orbit_coupling_included": true, "bare_ionisation_energy_eV": 9.08, "bare_electron_affinity_eV": 2.77}, "film": {"formula": "ErAs", "space_group": "Fm-3m", "lattice_lengths_A": [5.739, 5.739, 5.739], "face": "(100)", "cells_in_the_ending": 1, "outer_planes_before_relaxing": "ErAs, ErAs at 2.9 Å", "on_the_relaxed_bare_face": "each element's outermost atom lies at a depth of 0.0 Å for As and 0.2 Å for Er", "note": "The lattice lengths are the unstrained crystal's, and the bare levels the strained film's.", "bare_work_function_eV": 4.08}, "fit": "4 cells of ErAs(100) on 5 of HfO₂(001), with [01-1] along [120], in 63.5 Å² and 145 atoms; the film is strained by −1.8% and −1.8% in the plane and +0.7% along its normal", "values": {"electron_barrier_eV": 1.27, "hole_barrier_eV": 5.04, "work_of_separation_J_per_m2": 0.89, "shortest_distance_across_A": 2.23, "interface_dipole_eV": 0.04}, "standard_errors": {"electron_barrier_eV": 0.05, "hole_barrier_eV": 0.05, "interface_dipole_eV": 0.05}, "definitions": {"electron_barrier_eV": "The substrate's conduction edge less the Fermi level.", "hole_barrier_eV": "The Fermi level less the substrate's valence edge.", "work_of_separation_J_per_m2": "The energy to part the interface into two relaxed slabs, with the film still strained.", "shortest_distance_across_A": "The shortest distance between an atom of the substrate and one of the film.", "interface_dipole_eV": "How far joining raises the film's levels against the substrate's, from where a common vacuum level puts them.", "standard_errors": "Rough allowances for tied endings, a field in a slab, charge in r²SCAN's bands or a semimetal's gap on the k-mesh. They aren't statistical, and leave out the method's own error."}, "search": ["the learned potential PET-MAD, with D3's dispersion, relaxed 32 placings, and has a work of separation of 0.96 J/m² for this one", "HfO₂ ends, before relaxing and in one cell of its face, in O, Hf at 1.0 Å, O at 2.1 Å, O at 2.6 Å", "ErAs ends, before relaxing and in one cell of its face, in ErAs, ErAs at 2.9 Å", "the potential has no spin, and was given Y in place of Er"], "other_endings": [], "bonding": "shortest distance across 2.23 Å (Er–O, the film's atom first); contacts within 1.17 times their covalent radii and 0.7 Å of both atoms' shortest: Er–O 9.4 per nm² at 2.23–2.49 Å, As–Hf 6.3 per nm² at 2.89–3.08 Å", "structure": {"cell_A": [[3.564, 7.128, 0.0], [-7.128, 3.564, 0.0], [0.0, 0.0, 44.8]], "symbols": "O Hf O O Hf O O Hf O O Hf O O Hf O O Hf O O Hf O O Hf O O Hf O O Hf O O Hf O O Hf O O Hf O O Hf O O Hf O O Hf O O Hf O O Hf O O Hf O O Hf O O Hf O O Hf O O Hf O O Hf O O Hf O O Hf O O Hf O O Hf O O Hf O O Hf O O Hf O O Hf O O Hf O O Hf O O Hf O Er As Er As Er As Er As Er As Er As Er As Er As Er As Er As Er As Er As Er As Er As Er As Er As Er As Er As Er As Er As", "substrate_atoms": 105, "positions_from_the_learned_potential_A": [[-1.81, 3.57, 6.68], [-1.8, 5.35, 7.62], [-3.59, 5.36, 8.56], [-1.8, 3.57, 9.29], [-3.59, 3.56, 10.26], [-3.57, 5.35, 11.26], [-1.78, 3.56, 11.86], [-1.78, 5.35, 12.87], [-3.56, 5.35, 13.91], [-1.78, 3.56, 14.41], [-3.56, 3.56, 15.45], [-3.56, 5.35, 16.49], [-1.78, 3.56, 16.99], [-1.78, 5.35, 18.03], [-3.54, 5.26, 19.09], [-1.71, 3.51, 19.59], [-3.5, 3.6, 20.52], [-3.96, 5.25, 21.66], [-1.87, 3.65, 22.17], [-1.66, 5.3, 23.33], [-3.49, 5.81, 24.12], [-1.81, 7.14, 6.68], [-1.8, 8.92, 7.62], [-3.59, 8.92, 8.56], [-1.8, 7.14, 9.29], [-3.59, 7.13, 10.26], [-3.57, 8.91, 11.26], [-1.78, 7.13, 11.86], [-1.78, 8.91, 12.87], [-3.56, 8.91, 13.91], [-1.78, 7.13, 14.41], [-3.56, 7.13, 15.45], [-3.56, 8.91, 16.49], [-1.78, 7.13, 16.99], [-1.78, 8.91, 18.03], [-3.58, 8.97, 19.09], [-1.85, 7.12, 19.66], [-3.57, 7.14, 20.81], [-3.36, 9.01, 21.71], [-1.76, 7.04, 22.34], [-1.4, 8.74, 23.55], [-3.3, 8.39, 24.21], [-5.37, 3.57, 6.68], [-5.37, 5.35, 7.62], [-0.02, 1.79, 8.56], [-5.37, 3.57, 9.29], [3.54, 7.13, 10.26], [-0.0, 1.78, 11.26], [-5.34, 3.56, 11.86], [-5.35, 5.35, 12.87], [0.0, 1.78, 13.91], [-5.35, 3.56, 14.41], [0.0, 0.0, 15.45], [0.0, 1.78, 16.49], [-5.35, 3.56, 16.99], [-5.35, 5.35, 18.03], [0.02, 1.75, 19.07], [-5.35, 3.54, 19.71], [3.48, 7.08, 20.5], [0.23, 1.73, 21.64], [-5.23, 3.54, 23.92], [-5.36, 5.48, 23.42], [-0.27, 1.89, 24.16], [1.76, 3.57, 6.68], [1.76, 5.35, 7.62], [-0.02, 5.36, 8.56], [1.76, 3.57, 9.29], [-0.02, 3.56, 10.26], [-0.0, 5.35, 11.26], [-5.34, 7.13, 11.86], [1.78, 5.35, 12.87], [-0.0, 5.35, 13.91], [1.78, 3.56, 14.41], [0.0, 3.56, 15.45], [-0.0, 5.35, 16.49], [1.78, 3.56, 16.99], [1.78, 5.35, 18.03], [0.0, 5.33, 19.08], [-5.28, 7.13, 19.66], [0.07, 3.61, 20.6], [-0.14, 5.33, 21.59], [1.81, 3.75, 22.36], [2.13, 5.43, 23.38], [0.19, 5.41, 24.18], [1.76, 7.14, 6.68], [-1.8, 1.79, 7.62], [-0.02, 8.92, 8.56], [1.76, 7.14, 9.29], [-0.02, 7.13, 10.26], [-0.0, 8.91, 11.26], [1.78, 7.13, 11.86], [-1.78, 1.78, 12.87], [-3.56, 1.78, 13.91], [1.78, 7.13, 14.41], [0.0, 7.13, 15.45], [-3.56, 1.78, 16.49], [1.78, 7.13, 16.99], [-1.78, 1.78, 18.03], [-3.58, 1.81, 19.09], [1.7, 7.17, 19.57], [-0.08, 7.1, 20.64], [-0.16, 8.97, 21.7], [1.82, 7.04, 22.13], [-1.67, 1.78, 22.83], [-3.01, 1.64, 24.23], [-3.41, 7.13, 37.96], [-0.73, 8.02, 38.12], [-0.73, 8.02, 35.14], [-3.41, 7.13, 35.11], [-3.4, 7.13, 32.21], [-0.73, 8.02, 32.21], [-0.75, 8.02, 29.28], [-3.41, 7.13, 29.31], [-3.41, 7.1, 26.1], [-0.85, 8.01, 26.44], [-5.19, 3.57, 37.96], [-2.51, 4.46, 38.12], [-2.51, 4.46, 35.14], [-5.19, 3.57, 35.11], [-5.18, 3.56, 32.21], [-2.51, 4.46, 32.21], [-2.5, 4.45, 29.27], [-5.19, 3.57, 29.29], [-5.19, 3.58, 26.39], [-2.43, 4.4, 26.4], [0.16, 5.35, 37.96], [2.83, 6.24, 38.12], [2.83, 6.24, 35.14], [0.16, 5.35, 35.11], [0.16, 5.35, 32.21], [2.83, 6.24, 32.21], [2.82, 6.24, 29.27], [0.16, 5.35, 29.35], [0.16, 5.35, 26.45], [2.75, 6.29, 26.41], [-1.62, 1.79, 37.96], [1.05, 2.68, 38.12], [1.05, 2.68, 35.14], [-1.62, 1.79, 35.11], [-1.62, 1.78, 32.21], [1.05, 2.67, 32.21], [1.07, 2.67, 29.28], [-1.62, 1.79, 29.28], [-1.61, 1.78, 26.13], [1.14, 2.7, 26.41]], "relaxed_positions_A": [[-1.81, 3.57, 6.68], [-1.8, 5.35, 7.62], [-3.59, 5.36, 8.56], [-1.8, 3.57, 9.29], [-3.59, 3.56, 10.26], [-3.57, 5.35, 11.26], [-1.78, 3.56, 11.86], [-1.78, 5.35, 12.87], [-3.56, 5.35, 13.91], [-1.78, 3.56, 14.41], [-3.56, 3.56, 15.45], [-3.56, 5.35, 16.49], [-1.78, 3.56, 16.99], [-1.78, 5.35, 18.03], [-3.54, 5.18, 19.03], [-1.69, 3.47, 19.59], [-3.5, 3.6, 20.53], [-3.95, 5.25, 21.63], [-1.87, 3.68, 22.16], [-1.72, 5.28, 23.39], [-3.53, 5.85, 24.09], [-1.81, 7.14, 6.68], [-1.8, 8.92, 7.62], [-3.59, 8.92, 8.56], [-1.8, 7.14, 9.29], [-3.59, 7.13, 10.26], [-3.57, 8.91, 11.26], [-1.78, 7.13, 11.86], [-1.78, 8.91, 12.87], [-3.56, 8.91, 13.91], [-1.78, 7.13, 14.41], [-3.56, 7.13, 15.45], [-3.56, 8.91, 16.49], [-1.78, 7.13, 16.99], [-1.78, 8.91, 18.03], [-3.59, 9.02, 19.04], [-1.88, 7.1, 19.65], [-3.57, 7.13, 20.9], [-3.36, 9.02, 21.69], [-1.74, 7.02, 22.32], [-1.43, 8.74, 23.57], [-3.31, 8.34, 24.16], [-5.37, 3.57, 6.68], [-5.37, 5.35, 7.62], [-0.02, 1.79, 8.56], [-5.37, 3.57, 9.29], [3.54, 7.13, 10.26], [-0.0, 1.78, 11.26], [-5.34, 3.56, 11.86], [-5.35, 5.35, 12.87], [0.0, 1.78, 13.91], [-5.35, 3.56, 14.41], [0.0, 0.0, 15.45], [0.0, 1.78, 16.49], [-5.35, 3.56, 16.99], [-5.35, 5.35, 18.03], [0.02, 1.72, 19.02], [-5.35, 3.53, 19.7], [3.47, 7.08, 20.5], [0.2, 1.72, 21.6], [-5.25, 3.55, 23.9], [-5.41, 5.5, 23.48], [-0.32, 1.95, 24.12], [1.76, 3.57, 6.68], [1.76, 5.35, 7.62], [-0.02, 5.36, 8.56], [1.76, 3.57, 9.29], [-0.02, 3.56, 10.26], [-0.0, 5.35, 11.26], [-5.34, 7.13, 11.86], [1.78, 5.35, 12.87], [0.0, 5.35, 13.91], [1.78, 3.56, 14.41], [0.0, 3.56, 15.45], [0.0, 5.35, 16.49], [1.78, 3.56, 16.99], [1.78, 5.35, 18.03], [0.0, 5.3, 19.04], [-5.24, 7.12, 19.64], [0.11, 3.61, 20.62], [-0.11, 5.33, 21.55], [1.79, 3.74, 22.34], [2.09, 5.45, 23.42], [0.16, 5.39, 24.15], [1.76, 7.14, 6.68], [-1.8, 1.79, 7.62], [-0.02, 8.92, 8.56], [1.76, 7.14, 9.29], [-0.02, 7.13, 10.26], [-0.0, 8.91, 11.26], [1.78, 7.13, 11.86], [-1.78, 1.78, 12.87], [-3.56, 1.78, 13.91], [1.78, 7.13, 14.41], [0.0, 7.13, 15.45], [-3.56, 1.78, 16.49], [1.78, 7.13, 16.99], [-1.78, 1.78, 18.03], [-3.59, 1.8, 19.04], [1.68, 7.17, 19.57], [-0.11, 7.1, 20.66], [-0.16, 8.97, 21.66], [1.82, 7.02, 22.12], [-1.69, 1.79, 22.8], [-3.0, 1.6, 24.18], [-3.43, 7.14, 37.79], [-0.75, 8.03, 37.95], [-0.75, 8.03, 34.98], [-3.43, 7.14, 34.95], [-3.42, 7.13, 32.05], [-0.75, 8.02, 32.05], [-0.77, 8.02, 29.19], [-3.43, 7.13, 29.17], [-3.43, 7.11, 26.08], [-0.89, 8.02, 26.32], [-5.21, 3.57, 37.79], [-2.53, 4.46, 37.95], [-2.53, 4.46, 34.98], [-5.21, 3.57, 34.95], [-5.21, 3.57, 32.05], [-2.53, 4.46, 32.05], [-2.51, 4.46, 29.16], [-5.21, 3.57, 29.16], [-5.21, 3.58, 26.38], [-2.44, 4.4, 26.25], [0.14, 5.35, 37.79], [2.81, 6.25, 37.95], [2.81, 6.24, 34.98], [0.14, 5.35, 34.95], [0.14, 5.35, 32.05], [2.81, 6.24, 32.05], [2.79, 6.24, 29.16], [0.14, 5.35, 29.21], [0.14, 5.36, 26.38], [2.73, 6.3, 26.26], [-1.64, 1.79, 37.79], [1.03, 2.68, 37.95], [1.03, 2.68, 34.98], [-1.64, 1.79, 34.95], [-1.64, 1.79, 32.05], [1.03, 2.68, 32.05], [1.05, 2.68, 29.18], [-1.64, 1.79, 29.14], [-1.64, 1.78, 26.08], [1.14, 2.68, 26.28]], "largest_force_eV_per_A": 0.03}, "notes_on_the_results": {"warnings": ["ErAs has few states at its Fermi level, which its faces, strain or doping can therefore move, and it's calculated without spin–orbit coupling. On this k-mesh its slab shows a gap of 0.11 eV, within which that level is unsure, and the standard errors allow half of it.", "The joined cell has rearranged, moving an atom of O in HfO₂ by 1.8 Å, and another search could end elsewhere.", "The crystals have begun to react or mix, and the values include that. These atoms have lost at least half of their shortest bonds to their own crystal, and are bonded to the other: 1 O of HfO₂ (from Hf to Er)."]}, "run_times": ["structure search with the learned potential PET-MAD and D3 (145 atoms): 220 s on 16 vCPUs (Intel Xeon).", "r²SCAN+rVV10 potentials and edges of a bulk crystal in our DFT code (6 atoms): 4 s on 16 vCPUs (AMD EPYC).", "HSE06 band edges of a bulk crystal in our DFT code (6 atoms): 7 s on 16 vCPUs (AMD EPYC).", "r²SCAN+rVV10 relaxation of a slab in our DFT code, 3 runs (40 to 145 atoms): 77 to 923 s each on 16 vCPUs (Intel Xeon).", "r²SCAN+rVV10 single point of a slab in our DFT code, 2 runs (105 to 145 atoms): 572 to 981 s each on 60 vCPUs (Intel Xeon).", "r²SCAN+rVV10 single point of a slab in our DFT code (40 atoms): 181 s on 16 vCPUs (Intel Xeon)."]}